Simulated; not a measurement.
{"material": "Fm-3m Pt(111) on P-3c1 Mg₄Ta₂O₉(0001)", "family": "metals on semiconductors and insulators", "design": {"substrate": "Mg4Ta2O9", "film": "Pt", "fit": 1}, "method": "One abrupt interface between two stoichiometric slabs in vacuum, at 0 K, with the film strained to the substrate. Indices are on the axes of each space group's standard setting. Each crystal was relaxed beforehand in r²SCAN+rVV10 in VASP. The learned potential PET-MAD ranked its faces and endings, and with D3 chose the arrangement, and but for magnetic metals and some other magnets set the film's thinning and inner displacements and each slab's far face, which DFT holds as they are. r²SCAN+rVV10 in our DFT code (PAW, 480 eV, dipole correction) relaxed up to 6 Å on each side of the interface, and the same atoms of each slab alone, for up to three pairs of endings. The values are those of the pair with the highest work of separation less the cost of its two cuts, which is the potential's less what the bare slabs gain in DFT. Band edges are those of the unstrained bulk crystals in HSE06, plus any spin–orbit shift from r²SCAN in VASP, lined up by the atoms' potentials in each slab's middle, and followed to the interface along any field there.", "check_against_measurements": {"summary": "The barriers were compared with published measurements on 249 pairs, whatever face was measured and with a pair's two barriers related by its measured gap, and were 0.45 eV off for electrons and 0.53 for holes (root mean square), with the largest misses on wide gaps. Their differences between two substrates under one metal beat predicting none, though for electrons only narrowly without the gaps of over 5 eV, but those between two metals on one substrate didn't: they were 0.44 eV off against 0.38, though 70% of those measured at 0.2 eV or more had the right sign. The works were compared with those of 62 pairs, mostly from liquid drops on ceramics or glass and then raised by 28% (the median by which the solid metals' calculated surface energies exceed their liquids' measured surface tensions), and were 0.76 J/m² too high on average, most of all on nitrides, SiC and diamond, and their differences were worse than predicting none (1.04 against 0.54 J/m²). The dipole is unchecked. Where two metals' barriers were calculated to differ by 0.65 eV or more, the measured difference was typically a third of that, so a ranking of metals is the calculation's, and may not hold in real contacts. The 25 electron barriers that were calculated at 0.6 eV or less, with 1.5 eV or more for holes, were 0.5 eV too low on average. About a fifth of the library was added after this comparison: most of its magnets, ordered alloys and semimetals, every crystal of over 24 atoms, and those with Pr, Nd or a noble gas. Eleven electron barriers with those metals, seven of them Cr's, were then 0.77 eV off, or 0.43 without Cr on BN, which was 2.2 eV too low. Three more were stopped unfinished.", "properties": {"electron barrier": {"bar": "missed, with an error in a change of substrate of 0.63 eV, against a bar of 0.40 and 1.31 for predicting no change", "least_change_taken_as_resolved": "0.65 eV"}, "hole barrier": {"bar": "missed, with an error in a change of substrate of 0.80 eV, against a bar of 0.40 and 1.71 for predicting no change", "least_change_taken_as_resolved": "0.8 eV"}}, "failed": {"a barrier's change between two metals on one substrate": "an error of 0.44 eV, against a bar of 0.40 and 0.38 for predicting no change", "work of separation": "an error in a change of 1.04 J/m², against a bar of 0.45 and 0.54 for predicting no change"}}, "known_limit": "Against measurements of liquid metals on crystals with a gap, this method's works of separation did worse than predicting no change. They are those of ideal, clean faces, and can be many times the measured ones, above all on diamond, SiC and nitrides.", "warnings": ["Only those faces of Mg₄Ta₂O₉ that have small cells were tried, so it may have one of lower energy.", "Nothing tests how far the two crystals would react in time, or whether this interface could be grown. Other faces, endings or oxygen contents can give very different values."], "substrate": {"formula": "Mg4Ta2O9", "space_group": "P-3c1", "lattice_lengths_A": [5.135, 5.135, 13.96], "face": "(0001)", "cells_in_the_ending": 1, "outer_planes_before_relaxing": "Mg, O₃ at 1.0 Å, Ta at 1.8 Å, Mg at 2.4 Å", "on_the_relaxed_bare_face": "each element's outermost atom lies at a depth of 0.0 Å for Mg, 0.3 Å for O and 1.2 Å for Ta", "hse06_gap_eV": 5.89, "r2scan_rvv10_gap_without_spin_orbit_coupling_eV": 4.82, "spin_orbit_coupling_included": true, "bare_ionisation_energy_eV": 6.44, "bare_electron_affinity_eV": 0.55}, "film": {"formula": "Pt", "space_group": "Fm-3m", "lattice_lengths_A": [3.935, 3.935, 3.935], "face": "(111)", "cells_in_the_ending": 1, "outer_planes_before_relaxing": "Pt, Pt at 2.3 Å", "note": "The lattice lengths are the unstrained crystal's, and the bare levels the strained film's.", "bare_work_function_eV": 5.77}, "fit": "13 cells of Pt(111) on 4 of Mg₄Ta₂O₉(0001), with [13-4] along [11-20], in 91.4 Å² and 258 atoms; the film is strained by +2.4% and +2.4% in the plane and −2.9% along its normal", "values": {"electron_barrier_eV": 3.73, "hole_barrier_eV": 2.15, "work_of_separation_J_per_m2": 0.92, "shortest_distance_across_A": 2.42, "interface_dipole_eV": 1.49}, "standard_errors": {}, "definitions": {"electron_barrier_eV": "The substrate's conduction edge less the Fermi level.", "hole_barrier_eV": "The Fermi level less the substrate's valence edge.", "work_of_separation_J_per_m2": "The energy to part the interface into two relaxed slabs, with the film still strained.", "shortest_distance_across_A": "The shortest distance between an atom of the substrate and one of the film.", "interface_dipole_eV": "How far joining raises the film's levels against the substrate's, from where a common vacuum level puts them."}, "search": ["the learned potential PET-MAD, with D3's dispersion, relaxed 32 placings, and has a work of separation of 1.15 J/m² for this one", "Mg₄Ta₂O₉ ends, before relaxing and in one cell of its face, in Mg, O₃ at 1.0 Å, Ta at 1.8 Å, Mg at 2.4 Å"], "other_endings": [], "bonding": "shortest distance across 2.42 Å (Pt–O, the film's atom first); contacts within 1.17 times their covalent radii and 0.7 Å of both atoms' shortest: Pt–Mg 12.0 per nm² at 2.60–3.19 Å", "structure": {"cell_A": [[10.271, 0.0, 0.0], [-5.135, 8.895, 0.0], [0.0, 0.0, 46.08]], "symbols": "Mg O O O Ta Mg O O O Mg Ta O O O Mg Mg O O O Ta Mg O O O Mg Ta O O O Mg Mg O O O Ta Mg O O O Mg Ta O O O Mg Mg O O O Ta Mg O O O Mg Ta O O O Mg Mg O O O Ta Mg O O O Mg Ta O O O Mg Mg O O O Ta Mg O O O Mg Ta O O O Mg Mg O O O Ta Mg O O O Mg Ta O O O Mg Mg O O O Ta Mg O O O Mg Ta O O O Mg Mg O O O Ta Mg O O O Mg Ta O O O Mg Mg O O O Ta Mg O O O Mg Ta O O O Mg Mg O O O Ta Mg O O O Mg Ta O O O Mg Mg O O O Ta Mg O O O Mg Ta O O O Mg Pt Pt Pt Pt Pt Pt Pt Pt Pt Pt Pt Pt Pt Pt Pt Pt Pt Pt Pt Pt Pt Pt Pt Pt Pt Pt Pt Pt Pt Pt Pt Pt Pt Pt Pt Pt Pt Pt Pt Pt Pt Pt Pt Pt Pt Pt Pt Pt Pt Pt Pt Pt Pt Pt Pt Pt Pt Pt Pt Pt Pt Pt Pt Pt Pt Pt Pt Pt Pt Pt Pt Pt Pt Pt Pt Pt Pt Pt", "substrate_atoms": 180, "positions_from_the_learned_potential_A": [[-0.0, 2.96, 6.54], [4.19, 1.39, 6.93], [1.68, 0.12, 6.93], [1.84, 2.93, 6.93], [5.13, 8.89, 7.76], [2.57, 1.48, 8.29], [8.45, 3.15, 9.25], [0.75, 1.3, 9.25], [-1.5, 8.89, 9.25], [-0.0, 2.96, 10.12], [-5.13, 8.89, 10.74], [1.6, 3.02, 11.56], [-0.85, 4.32, 11.56], [-0.75, 1.55, 11.56], [2.57, 1.48, 12.51], [0.0, 2.96, 12.97], [0.97, 1.42, 13.92], [3.42, 0.13, 13.92], [3.32, 2.9, 13.92], [0.0, 0.0, 14.73], [2.57, 1.48, 15.4], [-0.74, 1.29, 16.23], [1.82, 3.16, 16.23], [1.49, 0.0, 16.23], [0.0, 2.96, 17.06], [0.0, 0.0, 17.73], [-1.6, 3.02, 18.54], [0.85, 4.32, 18.54], [0.75, 1.55, 18.54], [2.57, 1.48, 19.49], [0.0, 2.96, 19.95], [4.17, 1.42, 20.9], [1.72, 0.13, 20.9], [1.82, 2.9, 20.9], [-0.0, 0.0, 21.74], [2.57, 1.48, 22.38], [-1.81, 3.15, 23.2], [0.74, 1.31, 23.21], [-1.5, 8.88, 23.2], [-0.0, 2.96, 24.21], [-5.11, 8.88, 24.71], [1.63, 3.07, 25.55], [-0.91, 4.32, 25.54], [-0.73, 1.5, 25.54], [2.57, 1.52, 26.14], [-2.57, 7.41, 6.54], [1.62, 5.83, 6.93], [-0.89, 4.57, 6.93], [-0.73, 7.37, 6.93], [7.7, 4.44, 7.76], [-0.0, 5.93, 8.29], [5.88, 7.6, 9.25], [-1.82, 5.75, 9.25], [1.07, 4.44, 9.25], [-2.57, 7.41, 10.12], [-2.57, 4.45, 10.74], [-0.97, 7.47, 11.56], [-3.42, 8.77, 11.56], [-3.32, 6.0, 11.56], [0.0, 5.93, 12.51], [-2.57, 7.41, 12.97], [-1.6, 5.87, 13.92], [0.85, 4.57, 13.92], [0.75, 7.34, 13.92], [-2.57, 4.45, 14.73], [0.0, 5.93, 15.4], [-3.31, 5.73, 16.23], [-0.74, 7.61, 16.23], [-1.08, 4.45, 16.23], [-2.57, 7.41, 17.06], [-2.57, 4.45, 17.73], [-4.17, 7.47, 18.54], [-1.72, 8.77, 18.54], [-1.82, 6.0, 18.54], [0.0, 5.93, 19.49], [-2.57, 7.41, 19.95], [1.6, 5.87, 20.9], [-0.85, 4.57, 20.9], [-0.75, 7.34, 20.9], [-2.57, 4.44, 21.74], [0.0, 5.93, 22.38], [-4.36, 7.61, 23.2], [-1.83, 5.75, 23.21], [1.06, 4.43, 23.2], [-2.56, 7.41, 24.2], [7.68, 4.44, 24.71], [-0.94, 7.49, 25.51], [-3.42, 8.81, 25.51], [-3.33, 5.96, 25.51], [-0.04, 5.92, 26.11], [5.13, 2.96, 6.54], [9.32, 1.39, 6.93], [6.81, 0.12, 6.93], [6.97, 2.93, 6.93], [-0.0, 8.89, 7.76], [7.7, 1.48, 8.29], [3.32, 3.15, 9.25], [5.88, 1.3, 9.25], [3.64, 8.89, 9.25], [5.13, 2.96, 10.12], [0.0, 8.89, 10.74], [6.73, 3.02, 11.56], [4.28, 4.32, 11.56], [4.39, 1.55, 11.56], [7.7, 1.48, 12.51], [5.14, 2.96, 12.97], [6.1, 1.42, 13.92], [8.55, 0.13, 13.92], [8.45, 2.9, 13.92], [5.14, 0.0, 14.73], [7.7, 1.48, 15.4], [4.39, 1.29, 16.23], [6.96, 3.16, 16.23], [6.62, 0.0, 16.23], [5.14, 2.96, 17.06], [5.14, 0.0, 17.73], [3.54, 3.02, 18.54], [5.99, 4.32, 18.54], [5.88, 1.55, 18.54], [7.7, 1.48, 19.49], [5.14, 2.96, 19.95], [9.3, 1.42, 20.9], [6.85, 0.13, 20.9], [6.95, 2.9, 20.9], [-0.0, 8.89, 21.74], [7.7, 1.48, 22.38], [3.32, 3.16, 23.21], [5.87, 1.31, 23.2], [3.64, 8.88, 23.21], [5.12, 2.96, 24.2], [5.14, 0.0, 24.71], [6.76, 3.02, 25.5], [4.25, 4.36, 25.52], [4.38, 1.52, 25.51], [7.73, 1.47, 26.12], [2.57, 7.41, 6.54], [6.76, 5.83, 6.93], [4.24, 4.57, 6.93], [4.4, 7.37, 6.93], [2.57, 4.44, 7.76], [5.13, 5.93, 8.29], [0.75, 7.6, 9.25], [3.31, 5.75, 9.25], [6.2, 4.44, 9.25], [2.57, 7.41, 10.12], [2.57, 4.45, 10.74], [4.17, 7.47, 11.56], [1.72, 8.77, 11.56], [1.82, 6.0, 11.56], [5.14, 5.93, 12.51], [2.57, 7.41, 12.97], [3.54, 5.87, 13.92], [5.99, 4.57, 13.92], [5.88, 7.34, 13.92], [2.57, 4.45, 14.73], [5.14, 5.93, 15.4], [1.82, 5.73, 16.23], [4.39, 7.61, 16.23], [4.05, 4.45, 16.23], [2.57, 7.41, 17.06], [2.57, 4.45, 17.73], [0.97, 7.47, 18.54], [3.42, 8.77, 18.54], [3.32, 6.0, 18.54], [5.14, 5.93, 19.49], [2.57, 7.41, 19.95], [6.73, 5.87, 20.9], [4.28, 4.57, 20.9], [4.39, 7.34, 20.9], [2.57, 4.45, 21.74], [5.14, 5.93, 22.38], [0.76, 7.61, 23.2], [3.3, 5.76, 23.2], [6.2, 4.43, 23.2], [2.57, 7.42, 24.2], [2.57, 4.47, 24.72], [4.22, 7.47, 25.51], [1.69, 8.79, 25.51], [1.79, 5.98, 25.5], [5.14, 5.93, 26.19], [5.45, 1.43, 39.54], [5.84, 3.03, 37.32], [-0.08, 8.73, 35.13], [5.44, 1.44, 32.95], [5.82, 3.06, 30.8], [7.0, 1.93, 28.62], [-1.66, 8.27, 39.54], [3.87, 0.98, 37.32], [-2.06, 6.68, 35.13], [-1.66, 8.28, 32.95], [3.87, 0.98, 30.76], [-0.08, 8.74, 28.53], [2.68, 2.12, 39.54], [3.08, 3.72, 37.32], [2.29, 0.52, 35.13], [2.68, 2.12, 32.95], [3.07, 3.71, 30.74], [4.26, 2.57, 28.52], [6.63, 6.22, 39.54], [-3.24, 7.82, 37.32], [6.24, 4.63, 35.13], [6.64, 6.21, 32.96], [-3.25, 7.8, 30.8], [-2.04, 6.69, 28.52], [0.71, 0.06, 39.54], [1.1, 1.66, 37.32], [5.45, 7.37, 35.13], [0.7, 0.08, 32.95], [1.09, 1.67, 30.75], [2.28, 0.49, 28.59], [-0.08, 2.8, 39.54], [0.31, 4.4, 37.32], [-0.48, 1.21, 35.13], [-0.08, 2.81, 32.95], [0.33, 4.39, 30.76], [1.51, 3.27, 28.49], [4.66, 4.17, 39.54], [5.05, 5.77, 37.32], [4.26, 2.58, 35.13], [4.64, 4.18, 32.96], [5.06, 5.78, 30.77], [6.25, 4.62, 28.56], [3.87, 6.91, 39.54], [4.26, 8.5, 37.32], [3.47, 5.31, 35.13], [3.88, 6.93, 32.95], [4.26, 8.55, 30.75], [5.46, 7.39, 28.57], [8.21, 0.75, 39.54], [8.61, 2.35, 37.32], [2.68, 8.05, 35.13], [8.2, 0.77, 32.95], [8.62, 2.38, 30.75], [-0.48, 1.23, 28.5], [7.42, 3.48, 39.54], [-2.45, 5.08, 37.32], [7.03, 1.89, 35.13], [7.43, 3.49, 32.95], [-2.43, 5.08, 30.75], [-1.24, 3.98, 28.5], [1.89, 4.85, 39.54], [2.29, 6.45, 37.32], [1.5, 3.26, 35.13], [1.9, 4.86, 32.95], [2.33, 6.47, 30.79], [3.48, 5.34, 28.55], [1.1, 7.59, 39.54], [6.63, 0.29, 37.32], [0.71, 6.0, 35.13], [1.1, 7.59, 32.95], [6.63, 0.3, 30.76], [2.69, 8.09, 28.52], [-0.87, 5.54, 39.54], [-0.48, 7.14, 37.32], [-1.27, 3.94, 35.13], [-0.86, 5.54, 32.95], [-0.48, 7.14, 30.77], [0.76, 6.02, 28.62]], "relaxed_positions_A": [[-0.0, 2.96, 6.54], [4.19, 1.39, 6.93], [1.68, 0.12, 6.93], [1.84, 2.93, 6.93], [5.13, 8.89, 7.76], [2.57, 1.48, 8.29], [8.45, 3.15, 9.25], [0.75, 1.3, 9.25], [-1.5, 8.89, 9.25], [-0.0, 2.96, 10.12], [-5.13, 8.89, 10.74], [1.6, 3.02, 11.56], [-0.85, 4.32, 11.56], [-0.75, 1.55, 11.56], [2.57, 1.48, 12.51], [0.0, 2.96, 12.97], [0.97, 1.42, 13.92], [3.42, 0.13, 13.92], [3.32, 2.9, 13.92], [0.0, 0.0, 14.73], [2.57, 1.48, 15.4], [-0.74, 1.29, 16.23], [1.82, 3.16, 16.23], [1.49, 0.0, 16.23], [0.0, 2.96, 17.06], [0.0, 0.0, 17.73], [-1.6, 3.02, 18.54], [0.85, 4.32, 18.54], [0.75, 1.55, 18.54], [2.57, 1.48, 19.49], [0.0, 2.96, 19.95], [4.17, 1.42, 20.9], [1.72, 0.13, 20.9], [1.82, 2.9, 20.9], [-0.0, 0.0, 21.71], [2.56, 1.48, 22.36], [-1.79, 3.15, 23.23], [0.73, 1.32, 23.25], [-1.5, 8.89, 23.19], [-0.01, 2.96, 24.24], [-5.11, 8.85, 24.7], [1.63, 3.14, 25.75], [-0.96, 4.27, 25.67], [-0.66, 1.44, 25.73], [2.59, 1.49, 26.03], [-2.57, 7.41, 6.54], [1.62, 5.83, 6.93], [-0.89, 4.57, 6.93], [-0.73, 7.37, 6.93], [7.7, 4.44, 7.76], [-0.0, 5.93, 8.29], [5.88, 7.6, 9.25], [-1.82, 5.75, 9.25], [1.07, 4.44, 9.25], [-2.57, 7.41, 10.12], [-2.57, 4.45, 10.74], [-0.97, 7.47, 11.56], [-3.42, 8.77, 11.56], [-3.32, 6.0, 11.56], [0.0, 5.93, 12.51], [-2.57, 7.41, 12.97], [-1.6, 5.87, 13.92], [0.85, 4.57, 13.92], [0.75, 7.34, 13.92], [-2.57, 4.45, 14.73], [0.0, 5.93, 15.4], [-3.31, 5.73, 16.23], [-0.74, 7.61, 16.23], [-1.08, 4.45, 16.23], [-2.57, 7.41, 17.06], [-2.57, 4.45, 17.73], [-4.17, 7.47, 18.54], [-1.72, 8.77, 18.54], [-1.82, 6.0, 18.54], [0.0, 5.93, 19.49], [-2.57, 7.41, 19.95], [1.6, 5.87, 20.9], [-0.85, 4.57, 20.9], [-0.75, 7.34, 20.9], [-2.57, 4.45, 21.71], [0.01, 5.92, 22.36], [-4.37, 7.6, 23.19], [-1.8, 5.72, 23.23], [1.06, 4.42, 23.25], [-2.55, 7.4, 24.15], [7.66, 4.44, 24.69], [-0.95, 7.49, 25.48], [-3.41, 8.78, 25.46], [-3.33, 5.97, 25.47], [-0.03, 5.92, 26.02], [5.13, 2.96, 6.54], [9.32, 1.39, 6.93], [6.81, 0.12, 6.93], [6.97, 2.93, 6.93], [-0.0, 8.89, 7.76], [7.7, 1.48, 8.29], [3.32, 3.15, 9.25], [5.88, 1.3, 9.25], [3.64, 8.89, 9.25], [5.13, 2.96, 10.12], [0.0, 8.89, 10.74], [6.73, 3.02, 11.56], [4.28, 4.32, 11.56], [4.39, 1.55, 11.56], [7.7, 1.48, 12.51], [5.14, 2.96, 12.97], [6.1, 1.42, 13.92], [8.55, 0.13, 13.92], [8.45, 2.9, 13.92], [5.14, 0.0, 14.73], [7.7, 1.48, 15.4], [4.39, 1.29, 16.23], [6.96, 3.16, 16.23], [6.62, 0.0, 16.23], [5.14, 2.96, 17.06], [5.14, 0.0, 17.73], [3.54, 3.02, 18.54], [5.99, 4.32, 18.54], [5.88, 1.55, 18.54], [7.7, 1.48, 19.49], [5.14, 2.96, 19.95], [9.3, 1.42, 20.9], [6.85, 0.13, 20.9], [6.95, 2.9, 20.9], [-0.0, 8.89, 21.7], [7.7, 1.49, 22.36], [3.28, 3.14, 23.24], [5.88, 1.3, 23.19], [3.65, 8.92, 23.24], [5.12, 2.96, 24.15], [5.14, -0.0, 24.68], [6.74, 3.01, 25.45], [4.27, 4.36, 25.46], [4.4, 1.53, 25.49], [7.7, 1.47, 26.02], [2.57, 7.41, 6.54], [6.76, 5.83, 6.93], [4.24, 4.57, 6.93], [4.4, 7.37, 6.93], [2.57, 4.44, 7.76], [5.13, 5.93, 8.29], [0.75, 7.6, 9.25], [3.31, 5.75, 9.25], [6.2, 4.44, 9.25], [2.57, 7.41, 10.12], [2.57, 4.45, 10.74], [4.17, 7.47, 11.56], [1.72, 8.77, 11.56], [1.82, 6.0, 11.56], [5.14, 5.93, 12.51], [2.57, 7.41, 12.97], [3.54, 5.87, 13.92], [5.99, 4.57, 13.92], [5.88, 7.34, 13.92], [2.57, 4.45, 14.73], [5.14, 5.93, 15.4], [1.82, 5.73, 16.23], [4.39, 7.61, 16.23], [4.05, 4.45, 16.23], [2.57, 7.41, 17.06], [2.57, 4.45, 17.73], [0.97, 7.47, 18.54], [3.42, 8.77, 18.54], [3.32, 6.0, 18.54], [5.14, 5.93, 19.49], [2.57, 7.41, 19.95], [6.73, 5.87, 20.9], [4.28, 4.57, 20.9], [4.39, 7.34, 20.9], [2.57, 4.45, 21.71], [5.14, 5.93, 22.36], [0.76, 7.6, 23.19], [3.3, 5.74, 23.19], [6.2, 4.43, 23.19], [2.57, 7.42, 24.15], [2.57, 4.48, 24.7], [4.21, 7.44, 25.46], [1.7, 8.76, 25.48], [1.8, 5.99, 25.45], [5.15, 5.92, 26.14], [5.47, 1.47, 39.33], [5.86, 3.07, 37.11], [-0.06, 8.77, 34.93], [5.45, 1.47, 32.77], [5.79, 3.09, 30.65], [6.99, 1.96, 28.48], [-1.64, 8.31, 39.33], [3.89, 1.02, 37.11], [-2.04, 6.72, 34.93], [-1.64, 8.31, 32.78], [3.87, 1.0, 30.61], [-0.07, 8.77, 28.36], [2.7, 2.16, 39.33], [3.1, 3.76, 37.11], [2.31, 0.56, 34.93], [2.68, 2.16, 32.75], [3.05, 3.73, 30.55], [4.29, 2.59, 28.36], [6.65, 6.26, 39.33], [-3.22, 7.86, 37.11], [6.26, 4.67, 34.93], [6.67, 6.22, 32.77], [-3.21, 7.8, 30.65], [-2.04, 6.73, 28.36], [0.73, 0.1, 39.33], [1.12, 1.7, 37.11], [5.47, 7.41, 34.93], [0.73, 0.12, 32.75], [1.1, 1.71, 30.5], [2.3, 0.49, 28.44], [-0.06, 2.84, 39.33], [0.33, 4.44, 37.11], [-0.46, 1.25, 34.93], [-0.06, 2.84, 32.72], [0.36, 4.4, 30.52], [1.54, 3.3, 28.16], [4.68, 4.21, 39.33], [5.07, 5.81, 37.11], [4.28, 2.62, 34.93], [4.63, 4.23, 32.78], [5.07, 5.81, 30.62], [6.25, 4.64, 28.42], [3.89, 6.95, 39.33], [4.28, 8.54, 37.11], [3.49, 5.35, 34.93], [3.92, 6.99, 32.77], [4.28, 8.62, 30.56], [5.48, 7.42, 28.44], [8.23, 0.79, 39.33], [8.63, 2.39, 37.11], [2.7, 8.09, 34.93], [8.23, 0.82, 32.75], [8.66, 2.41, 30.52], [-0.5, 1.27, 28.17], [7.44, 3.52, 39.33], [-2.43, 5.12, 37.11], [7.05, 1.93, 34.93], [7.45, 3.51, 32.75], [-2.38, 5.08, 30.56], [-1.22, 4.05, 28.2], [1.91, 4.89, 39.33], [2.31, 6.49, 37.11], [1.52, 3.3, 34.93], [1.9, 4.9, 32.74], [2.35, 6.54, 30.64], [3.49, 5.38, 28.41], [1.12, 7.63, 39.33], [6.65, 0.33, 37.11], [0.73, 6.04, 34.93], [1.12, 7.64, 32.77], [6.63, 0.34, 30.62], [2.68, 8.1, 28.35], [-0.85, 5.58, 39.33], [-0.46, 7.18, 37.11], [-1.25, 3.98, 34.93], [-0.83, 5.55, 32.76], [-0.46, 7.17, 30.62], [0.78, 6.08, 28.47]], "largest_force_eV_per_A": 0.035}, "run_times": ["structure search with the learned potential PET-MAD and D3 (258 atoms): 569 s on 16 vCPUs (AMD EPYC).", "r²SCAN+rVV10 potentials and edges of a bulk crystal in our DFT code (30 atoms): 8 s on 16 vCPUs (AMD EPYC).", "HSE06 band edges of a bulk crystal in our DFT code (30 atoms): 26 s on 60 vCPUs (AMD EPYC).", "r²SCAN+rVV10 relaxation of a slab in our DFT code, 4 runs (78 to 258 atoms): 89 to 3,840 s each on 16 vCPUs (Intel Xeon).", "r²SCAN+rVV10 single point of a slab in our DFT code (258 atoms): 458 s on 60 vCPUs (AMD EPYC).", "r²SCAN+rVV10 single point of a slab in our DFT code, 2 runs (78 to 180 atoms): 257 to 497 s each on 16 vCPUs (Intel Xeon)."]}